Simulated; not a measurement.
{"property": "nucleation of a metal on a surface: a small cluster, flat against heaped", "metal": "Au", "atoms": 2, "substrate": "hydroxylated monoclinic HfO₂(-111), with 2.3 terminal OH and 2.3 bridging OH per nm²", "series": ["Au clusters on hydroxylated monoclinic HfO₂(-111), with 2.3 terminal OH and 2.3 bridging OH per nm², by the number of atoms", "Clusters of 2 atoms on hydroxylated monoclinic HfO₂(-111), with 2.3 terminal OH and 2.3 bridging OH per nm², by the metal", "Clusters of 2 Au atoms, by the substrate"], "slab": "The slab was cut from the bulk crystal, with 3 trilayers, of which the lowest is held. Water was split on it, at places that were sought with the learned potential PET-MAD and ranked in r²SCAN+rVV10. Its back has the same ending, which is held too. Its cell has 126 atoms. A terminal OH can lean over to bridge two Hf at almost no change of energy, so an adsorbate can move it. On the like face of ZrO₂ every OH is bridging.", "method": "Plane-wave PAW DFT, with a dipole correction, a 2×2 k-mesh and 0.03 eV of Gaussian smearing, from which the energies are extrapolated to none. r²SCAN+rVV10 (cutoff 570 eV) chose the structures. PBEsol (510 eV) and rev-vdW-DF2 (510 eV) relaxed those again wherever they give a value, with no wider search. All are on r²SCAN+rVV10's lattice. HSE06+D3(BJ) (510 eV) gives single points on r²SCAN+rVV10's structures. In the DFT code each final energy had a search for lower electronic states with collinear spins, which doesn't try every magnetic order. There is no spin–orbit, zero-point or thermal term, and no vibrations were calculated. The free atom is in each method's lowest state, which needn't be the real atom's.", "search": "The learned potentials PET-MAD-S v1.6.0 and PET-OMat-S v1.0.0 (with D3) and a third one relaxed 350 random, grown and altered starts, and any that split or came within 4.3 Å of its periodic image was dropped. r²SCAN+rVV10 at 450 eV on a 1×1 k-mesh shifted off Γ began to relax 16 of their low structures, and went on with 5, of which 3 had the full settings. A potential also chose some of the relaxations' steps, but every structure here ends on DFT's own forces (at most 0.06 eV/Å, or 0.08 in the other relaxed methods).", "definitions": "A cluster is heaped if an atom sits on top of others, or stands over 1.2 Å above one and clearly further from the slab, so an upright one counts. Any other is called flat, and can be tilted, puckered or even three-dimensional. Either may be a saddle. One under which a bond of the slab has parted counts apart, as reacted. Reactions, alloying and defects weren't searched for. But for their difference, the energies are of the lower of flat and heaped, and a positive binding is a gain.", "known_errors": "This method missed our own marks against measurements. In r²SCAN+rVV10, dimers' binding on metals had a median error of 47% (0.09 eV; always guessing the measured median gives 34%), too strong in 6 of 14, with the right sign in 10 of 11 changes over 0.1 eV. Lone atoms' binding, nearly all on metals, had a median error of 26% (0.53 eV; always guessing the measured median gives 15%), too strong in 21 of 26, with the right sign in 48 of 62 changes over 0.1 eV. Whether the flat cluster of six is the lower gave the observed wetting in 50 of 59 pairs, and wrongly said 'wets' in 9 and 'does not wet' in 0, while guessing that metals alone are wetted gets 50. No nitride, silica or passivated face was among these. A search of twice the effort from another seed, on 25 random pairs of this sort, ended over 0.1 eV lower for 8 of 129 structures and as much higher for 1 (by at most 1.2 eV, or 11% of that one's binding against free atoms). It found 6 forms that the first hadn't, and missed 3. With a denser mesh (and a metal one layer thicker) or a wider sheet, the binding per atom of 12 clusters of four against free atoms moved by at most 0.09 eV (2%). Heaped less flat moved by at most 0.11 eV (10% of its mean size), but for one case whose new search missed the lowest heap, by 2.0 eV.", "energies_eV": {"heaped less flat, for the whole cluster (positive if flat is lower)": {"r²SCAN+rVV10": 0.68, "PBEsol": 0.54, "rev-vdW-DF2": 0.49, "HSE06+D3(BJ)": 0.59}, "binding per atom, against lone adatoms": {"r²SCAN+rVV10": 1.25, "PBEsol": 1.36, "rev-vdW-DF2": 1.22, "HSE06+D3(BJ)": 1.24}, "binding of the last atom, against a lone adatom": {"r²SCAN+rVV10": 2.5, "PBEsol": 2.73, "rev-vdW-DF2": 2.44, "HSE06+D3(BJ)": 2.49}, "energy per atom over the bulk metal": {"r²SCAN+rVV10": 1.29, "PBEsol": 1.35, "rev-vdW-DF2": 1.17}, "binding per atom, against free atoms": {"r²SCAN+rVV10": 2.53, "PBEsol": 2.39, "rev-vdW-DF2": 2.2, "HSE06+D3(BJ)": 2.24}}, "agreement_on_the_sign": {"heaped less flat, for the whole cluster (positive if flat is lower)": "all 4 methods agree", "binding per atom, against lone adatoms": "all 4 methods agree"}, "structures_in_r²SCAN+rVV10": {"surface_cell_ang": [[11.87, 0.0], [-4.94, 11.03]], "flat": {"shape": "a line", "raised_atoms": 0, "distances_between_neighbours_ang": [2.49], "each_atom's_nearest_in_the_slab_ang": ["O 2.23", "O 2.21"], "heights_over_the_clean_slab's_highest_atom_but_H_ang": [0.85, 0.88], "largest_move_of_a_slab_atom_but_H_ang": 0.56, "bader_charge_e": -0.1, "atoms'_Hirshfeld_moments_muB": [0.0, 0.0], "moment_of_the_cell_muB": 0.0, "highest_filled_and_lowest_empty_level_on_the_mesh_from_the_vacuum_eV": [-5.87, -2.28], "binding_within_the_cluster_lifted_off_and_frozen_eV": 2.47, "binding_of_that_frozen_cluster_to_the_slab_eV": 2.59, "distance_to_its_periodic_image_ang": 10.0, "atoms_from_its_middle_ang": ["Au 1.00 -0.73 -0.01", "Au -1.00 0.73 0.01"], "nearest_slab_atoms_ang": ["O -2.50 2.18 -0.73", "O 2.79 -1.81 -0.79", "O -0.42 2.02 -2.39", "H 3.59 -1.79 -0.25", "H -3.29 2.36 -0.21", "H -3.52 -0.11 -0.93", "Hf -0.03 -0.08 -2.63", "O 1.11 -1.91 -2.84", "O 2.01 0.51 -2.70", "H 2.02 -3.56 -1.04", "O -1.28 -1.73 -2.08"]}, "heaped": {"shape": "a line", "raised_atoms": 1, "distances_between_neighbours_ang": [2.47], "each_atom's_nearest_in_the_slab_ang": ["O 2.10", "H 2.46"], "heights_over_the_clean_slab's_highest_atom_but_H_ang": [0.62, 2.39], "largest_move_of_a_slab_atom_but_H_ang": 0.29, "bader_charge_e": -0.1, "atoms'_Hirshfeld_moments_muB": [0.0, 0.0], "moment_of_the_cell_muB": 0.0, "highest_filled_and_lowest_empty_level_on_the_mesh_from_the_vacuum_eV": [-6.31, -3.14], "binding_within_the_cluster_lifted_off_and_frozen_eV": 2.47, "binding_of_that_frozen_cluster_to_the_slab_eV": 1.91, "distance_to_its_periodic_image_ang": 10.7, "atoms_from_its_middle_ang": ["Au -0.02 0.86 -0.88", "Au 0.02 -0.86 0.88"], "nearest_slab_atoms_ang": ["O 0.07 2.15 -2.54", "H -1.39 -1.92 -0.84", "Hf 1.30 -0.04 -3.18"]}}, "states_in_HSE06+D3(BJ)": {"flat": {"moment_of_the_cell_muB": 0.0, "highest_filled_and_lowest_empty_level_on_the_mesh_from_the_vacuum_eV": [-6.13, -1.87]}, "heaped": {"moment_of_the_cell_muB": 0.0, "highest_filled_and_lowest_empty_level_on_the_mesh_from_the_vacuum_eV": [-6.62, -2.75]}, "clean slab": {"band_edges_from_the_vacuum_on_a_2x2_mesh_through_Gamma_eV": [-7.74, -1.76]}, "D3's_part_of_heaped_less_flat_which_can_jump_with_coordination_eV": 0.18}, "lone_adatom": {"binding_against_the_free_atom_eV": {"r²SCAN+rVV10": 1.28, "PBEsol": 1.02, "rev-vdW-DF2": 0.98, "HSE06+D3(BJ)": 1.0}, "in_r²SCAN+rVV10": {"each_atom's_nearest_in_the_slab_ang": ["O 2.25"], "heights_over_the_clean_slab's_highest_atom_but_H_ang": [0.83], "largest_move_of_a_slab_atom_but_H_ang": 0.25, "bader_charge_e": -0.09, "atoms'_Hirshfeld_moments_muB": [0.7], "moment_of_the_cell_muB": 1.0, "highest_filled_and_lowest_empty_level_on_the_mesh_from_the_vacuum_eV": [-5.46, -4.05]}}, "free_atom's_unpaired_electrons": {"r²SCAN+rVV10": 1.0, "PBEsol": 1.0, "rev-vdW-DF2": 1.0, "HSE06+D3(BJ)": 1.0}, "bulk_metal_cohesive_energy_eV": {"r²SCAN+rVV10": 3.82, "PBEsol": 3.73, "rev-vdW-DF2": 3.37}, "clean_slab_in_r²SCAN+rVV10": {"band_edges_from_the_vacuum_on_a_2x2_mesh_through_Gamma_eV": [-7.01, -2.15]}, "run_times": ["relaxations with a learned potential, and not DFT, 6 runs (127 to 128 atoms): 1 to 15 s each on one shared H100.", "search for a cluster's structures on the learned potential PET-MAD-S v1.6.0, 2 runs (127 to 128 atoms): 340 to 881 s each on 8 vCPUs (AMD EPYC, Intel Xeon).", "search for a cluster's structures on the learned potential PET-OMat-S v1.0.0, 2 runs (127 to 128 atoms): 296 to 749 s each on 8 vCPUs (AMD EPYC).", "r²SCAN+rVV10 points of a first look at a cluster, in the DFT code, 16 runs (127 to 128 atoms): 179 to 620 s each on 8 vCPUs (AMD EPYC, AMD EPYC 9755, Intel Xeon).", "r²SCAN+rVV10 points of a first look at a cluster (first steps chosen on PET-MAD-S v1.6.0, corrected to them), in the DFT code, 3 runs (127 to 128 atoms): 294 to 346 s each on 8 vCPUs (AMD EPYC, AMD EPYC 9755, Intel Xeon).", "r²SCAN+rVV10 points of a first look at a cluster (first steps chosen on PET-OMat-S v1.0.0, corrected to them), in the DFT code, 5 runs (127 to 128 atoms): 200 to 307 s each on 8 vCPUs (AMD EPYC).", "r²SCAN+rVV10 points that relax a cluster (first steps chosen on PET-MAD-S v1.6.0, corrected to them), in the DFT code, 2 runs (127 to 128 atoms): 120 to 717 s each on 8 vCPUs (AMD EPYC, Intel Xeon).", "r²SCAN+rVV10 points that relax a cluster, in the DFT code, 6 runs (127 to 128 atoms): 88 to 150 s each on 8 vCPUs (AMD EPYC, Intel Xeon).", "r²SCAN+rVV10 points that relax a cluster, with the search for lower states (first steps chosen on PET-MAD-S v1.6.0, corrected to them), in the DFT code, 2 runs (128 atoms): 475 to 1,053 s each on 16 vCPUs (AMD EPYC, Intel Xeon).", "r²SCAN+rVV10 points that relax a cluster, with the search for lower states, in the DFT code, 3 runs (127 to 128 atoms): 620 to 860 s each on 16 vCPUs (AMD EPYC).", "PBEsol points that relax a cluster, with the search for lower states (first steps chosen on PET-MAD-S v1.6.0, corrected to them), in the DFT code, 2 runs (128 atoms): 369 to 511 s each on 16 vCPUs (AMD EPYC).", "rev-vdW-DF2 points that relax a cluster, with the search for lower states (first steps chosen on PET-MAD-S v1.6.0, corrected to them), in the DFT code, 2 runs (128 atoms): 279 to 353 s each on 16 vCPUs (AMD EPYC).", "HSE06+D3(BJ) single point, with no result as it ran out of memory, 3 runs: 1,637 to 1,928 s each on 32 vCPUs (AMD EPYC).", "HSE06+D3(BJ) single point of a cluster on its slab, with the search for lower states, in the DFT code, 3 runs (127 to 128 atoms): 81 to 111 s each on one H100.", "r²SCAN+rVV10 single points of a cluster lifted off its slab, with the search for lower states, in the DFT code, 2 runs (2 atoms): 44 to 109 s each on 8 vCPUs (AMD EPYC, Intel Xeon).", "r²SCAN+rVV10 relaxation of a clean slab (126 atoms): 1,119 s on 16 vCPUs (Intel Xeon).", "test of whether clusters break a slab's bonds, on the learned potential PET-MAD-S v1.6.0 (130 atoms): 299 s on 4 vCPUs (AMD EPYC).", "test of whether clusters break a slab's bonds, on the learned potential PET-OMat-S v1.0.0 (130 atoms): 256 s on 4 vCPUs (AMD EPYC).", "drawing of a cluster's random starts, 14 runs (127 to 132 atoms): 3 to 4 s each on 4 vCPUs (AMD EPYC, Intel Xeon).", "PBEsol relaxation of a clean slab, 2 runs (126 atoms): 166 to 484 s each on 16 vCPUs (Intel Xeon).", "PBEsol points that relax a cluster, with the search for lower states, in the DFT code (127 atoms): 448 s on 16 vCPUs (AMD EPYC).", "rev-vdW-DF2 relaxation of a clean slab, 2 runs (126 atoms): 266 to 363 s each on 16 vCPUs (Intel Xeon).", "rev-vdW-DF2 points that relax a cluster, with the search for lower states, in the DFT code (127 atoms): 327 s on 16 vCPUs (AMD EPYC).", "r²SCAN+rVV10 single point of a clean slab, with the search for lower states, in the DFT code (126 atoms): 700 s on 16 vCPUs (Intel Xeon).", "r²SCAN+rVV10 states of a free atom in the DFT code (1 atoms): 41 s on 8 vCPUs (AMD EPYC).", "r²SCAN+rVV10 relaxation of a bulk metal in the DFT code (1 atoms): 11 s on 8 vCPUs (AMD EPYC).", "r²SCAN+rVV10 single point of a clean slab, for its band edges, in the DFT code (126 atoms): 10 s on one H200.", "PBEsol single point of a clean slab, with the search for lower states, in the DFT code (126 atoms): 386 s on 16 vCPUs (Intel Xeon).", "PBEsol states of a free atom in the DFT code (1 atoms): 11 s on 8 vCPUs (AMD EPYC).", "PBEsol relaxation of a bulk metal in the DFT code (1 atoms): 8 s on 8 vCPUs (AMD EPYC).", "rev-vdW-DF2 single point of a clean slab, with the search for lower states, in the DFT code (126 atoms): 333 s on 16 vCPUs (Intel Xeon).", "rev-vdW-DF2 states of a free atom in the DFT code (1 atoms): 26 s on 8 vCPUs (AMD EPYC).", "rev-vdW-DF2 relaxation of a bulk metal in the DFT code (1 atoms): 9 s on 8 vCPUs (AMD EPYC).", "HSE06+D3(BJ) single point of a clean slab, with the search for lower states, in the DFT code (126 atoms): 95 s on one H200.", "HSE06+D3(BJ) states of a free atom in the DFT code (1 atoms): 36 s on 8 vCPUs (AMD EPYC).", "HSE06+D3(BJ) single point of a clean slab, for its band edges, in the DFT code (126 atoms): 20 s on one H200."]}